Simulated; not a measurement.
{"formula": "MgRh4Ga3", "space_group": "R-3m", "property": "orbital make-up of the electronic states", "method": {"name": "r²SCAN, with Löwdin's projections of the states", "program": "our DFT code", "known_error": "In our tests on 61 crystals, our DFT code and VASP agreed within 0.05 eV on a centre and 1 point on a share nine times in ten, but another choice of orbitals often changes a share by 10 to 60% of itself, and typically moves a centre by 0.1 eV, or by 0.3 for an early metal's d and 0.7 for a metal's p."}, "notes": ["Our DFT code projects the states on free atoms' orbitals, made orthogonal by Löwdin's method, and our own script averages over energy, so counts and shares are approximate.", "A shell's centre is the mean energy of the middle 80% of its filled states, over all its element's atoms, and its marks are the means around their 10% and 90% points. Its count includes its share of the bonds, so a formally empty shell has one too.", "Energies are from the Fermi level, and states are counted down to −12 eV, or −17 for Ga 4s and Ga 4p. A shell may have gaps between its marks, so its centre is a mean and needn't be a level. Weight in a distant band can pull a mark far out, and the centre too.", "Densities of states are of both spins, and are converged to about 5%, except beside narrow peaks and in dips. Those at the Fermi level are averaged over about 0.1 eV, so beside a steep edge they take in its tail.", "The rest of the states lies in shells that aren't named, such as most elements' outer s, or in no orbital, as between the atoms. Most metals' empty p shells aren't projected on, so their neighbours' counts and shares take in part of that weight."], "values": {"filled_shells": {"Rh 4d": {"electrons_per_atom": 8.5, "centre_eV": -2.75, "lower_mark_eV": -5.0, "upper_mark_eV": -1.2}, "Ga 4s": {"electrons_per_atom": 1.1, "centre_eV": -7.71, "lower_mark_eV": -9.6, "upper_mark_eV": -4.2}, "Ga 4p": {"electrons_per_atom": 2.2, "centre_eV": -4.2, "lower_mark_eV": -7.7, "upper_mark_eV": -1.4}}, "states_at_the_fermi_level_per_eV_per_atom": 0.19, "mean_states_per_eV_per_atom_in_ranges_from_the_fermi_level": {"−1.5 to 0 eV": 0.54, "−0.3 to 0 eV": 0.21, "0 to 0.3 eV": 0.15, "0 to 1.5 eV": 0.35}, "shares_at_the_fermi_level_percent": {"Rh 4d": 71, "Ga 4p": 18, "Ga 4s": 3, "the rest": 8}, "states_at_the_fermi_level_per_eV_per_atom_of_its_element": {"Rh 4d": 0.26, "Ga 4s": 0.015, "Ga 4p": 0.091}}, "structure": {"cell": {"a": 4.265, "c": 20.843}, "sites": [["Mg", "3a", 0, 0, 0], ["Rh", "6c", 0, 0, 0.1282], ["Rh", "6c", 0, 0, 0.3784], ["Ga", "3b", 0, 0, 0.5], ["Ga", "6c", 0, 0, 0.2533]], "relaxed_in": "r²SCAN", "starting_structure": "a guess, made by putting other elements into another crystal's structure, and relaxing or resizing it with learned potentials"}, "ground_state": {"method": "r²SCAN", "program": "our DFT code", "energy_above_hull_meV_per_atom": 0, "magnetic_order": "none"}, "notes_on_the_results": {"notes": ["Within 1.5 eV of the Fermi level the density of states, per eV and atom and averaged over about 0.1 eV, is highest (1.31) at −1.40 eV. It stays above half of that from −2.98 to −1.02 eV, which reaches beyond those 1.5 eV. Within 1.5 eV of the Fermi level it is lowest (0.15) at +0.15 eV."]}, "run_times": {"this_property": ["Our DFT code, r²SCAN single point with density of states (8 atoms, 10×10×10 k-mesh, 18×18×18 k-mesh for the density of states): 22 s on 16 vCPUs (AMD EPYC)."]}}